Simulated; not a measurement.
{"reaction": "Mo((CH3)3CN)2Cl2 + SiH2 → Mo((CH3)3CN)2(SiH2Cl)Cl", "what": "Insertion in the gas: SiH2 inserts into the Mo–Cl bond.", "abbreviations": {"(CH3)3CN": "tert-butylimido, bound by N"}, "about": "One reaction of two uncharged molecules in the gas. The first is a precursor for atomic layer or chemical vapour deposition, a fragment of one or the product of its earlier exchanges, and the other a co-reactant, etchant, by-product or radical that it may meet. Such reactions run where doses overlap, and are only analogues of those on a surface. The reaction was listed by rule, so the same pair may react faster in another way, and its molecules may never have been made. Each is taken as a monomer, though some, such as BH3 and many of Al's, dimerise. Formulas show which atoms are joined, and no multiple bonds.", "method": {"program": "PySCF 2.15.1, in Gaussian basis sets with density fitting. Elements beyond Kr have scalar-relativistic core potentials, and lighter ones no relativity.", "search": "The learned potential OrbMol-v2 searched each molecule's shapes, conformers and spins. It sought the path from random guesses with the bonds half made, and by drawing the free molecules together, and followed each saddle down on both sides. Isomers of one complex are taken to interconvert freely.", "structures": "The lowest few forms of each molecule and the lowest path's saddles were relaxed in ωB97X-D3(BJ), in def2-TZVP with def2-SVP on C and H. So were that path's intermediates, and the reactants' complex and the deepest one where the potential binds them by over 34 kJ/mol, in one whole spin. That functional also gave the harmonic vibrations (by finite differences), the dipoles, the Mayer bond orders and the Hirshfeld charges, whose free atoms are spherical, spin-restricted Hartree–Fock ones.", "energies": "Single points on those structures in def2-TZVPD, with no counterpoise correction. ωB97M-V is the main method, and each molecule has the spin that is lowest in it. Open shells are unrestricted, and so is a singlet saddle, pair's complex or molecule with a partly filled d shell, where ωB97X-D3(BJ) finds that lower. Those states were tested for stability only in that functional, from which the others start. The d⁰ molecules of Cr, Ru and Os were tested too, unless a doubt says otherwise, but are taken as open shells only where all four functionals prefer that by 8 kJ/mol or more, since exact exchange favours it. Other singlet molecules are restricted and untested. r²SCAN has no exact exchange, and usually puts barriers too low. Spin–orbit coupling is left out, but for the levels of free O, OH and halogen atoms, which are from separate first-order PBE0 runs in our DFT code.", "thermal_terms": "Ideal gases at 1 bar, of rigid rotors with unscaled harmonic vibrations, each in one conformer. The entropy of modes under about 100 cm⁻¹ is damped by Grimme's formula. All the methods share these terms.", "rates": "Transition-state theory from the free reactants over each saddle, with Eckart's tunnelling. That is in series with their meeting, as hard spheres 5 Å across, and with the products' parting, by detailed balance with such a meeting (or for a single product, with its falling apart at kT/h). They're forward rates, in the limit of high pressure, with any complex in a steady state. An error of 10 kJ/mol changes one eightfold at 300 °C. The shared entropies' error can be tenfold too, and isn't in the spread."}, "known_errors": ["Against measurements on small molecules, ωB97M-V missed three of our five marks. Its reaction enthalpies are off by 7 kJ/mol on average (8%) in 27 cases with no transition metal, which passed, and by 20 (24%) in 14 with one, which missed. Its 16 rates of abstraction are off threefold on average, which passed. Its 12 other rates are off twentyfold, and their changes between like cases by 106%, which missed. The worst are its only two of transition metals: Ti(NMe2)4 with NH3 is ten million times too slow, for no known reason, and Fe(CO)4 with H2, which changes spin, 20,000 times too fast. Its 20 activation energies are off by 7 kJ/mol (42%), which missed. In that order CCSD(T), which lacks that Ti case, is off by 6%, 16%, elevenfold, eightfold and 21%. Four more cases have no calculated rate. Nearly all the rates are of silanes and germanes, and none is of Mo, W, Ru, Rh or Ir, nor of an exchange between centres, a silylation, an addition to an oxo or a transfer of O.", "In 47 random cases with a rate, most of them small, a separate search from other random starts gave one over ten times higher in 1 (2%), by 300,000 times, and over ten times lower in 2.", "DFT refines only the potential's lowest saddle for a stage, unless that fails. "], "molecules": {"Mo((CH3)3CN)2Cl2": {"spin": "singlet", "reacting_bonds": ["Mo–Cl 2.29 Å, order 0.93"], "charges_e": ["Mo +0.70"], "dipole_D": 4.98, "symmetry_number": 2}, "SiH2": {"spin": "singlet", "dipole_D": 0.27, "symmetry_number": 2}, "Mo((CH3)3CN)2(SiH2Cl)Cl": {"spin": "singlet", "reacting_bonds": ["Mo–Si 2.48 Å, order 0.93", "Si–Cl 2.08 Å, order 1.06"], "charges_e": ["Mo +0.59", "Si +0.17"], "dipole_D": 5.05, "symmetry_number": 1}}, "the_parted_bond_in_the_product": "Mo–Cl 3.74 Å, order 0.04", "reaction_enthalpy_at_298_K_kJ_mol": {"ωB97M-V": -228.1, "PW6B95-D3(BJ)": -235.0, "PBE0-D3(BJ)": -243.0, "r²SCAN-D4": -237.0, "range": "14.9 kJ/mol, 6% of their mean size", "signs": "agree"}, "of_which_zero_point_kJ_mol": 17.1, "reaction_entropy_at_298_K_J_mol_K": -158.9, "ωB97M-V_reaction_free_energy_at_1_bar_kJ_mol": {"100 °C": -168.3, "200 °C": -151.6, "300 °C": -134.9, "400 °C": -118.3}, "paths": [{"whole_spin": "singlet", "tries": 100, "path": "The lowest found. A lower one may exist.", "stages": [{"no_barrier": "On the potential the free reactants can fall together into the product with no barrier. ωB97X-D3(BJ) single points at 19 places on that approach, from +4 to -267 kJ/mol over those molecules in their lowest spins, show none over 4 kJ/mol, though one between two of them wouldn't show, and that functional and basis tend to bind more than ωB97M-V does."}]}], "rates": {"no_saddle": "The methods enter only by the reaction's free energy, so their agreement says nothing of the rate's error.", "°C": [100, 200, 300, 400], "log10_rate_constant_cm3_per_molecule_and_s": {"hard spheres": [-9.4, -9.3, -9.3, -9.2]}, "ωB97M-V_log10_chance_per_collision": [0.0, 0.0, 0.0, 0.0], "ωB97M-V_limited_at_300_°C_by": "the reactants' meeting, so this is only a ceiling, and the need to line up can make the real rate far lower"}, "doubts": ["A single product has to lose its energy in collisions, so at a reactor's low pressure the rate can be far lower, or the product may fall apart in another way."], "run_times": ["search over shapes, conformers and spins, with the learned potential OrbMol-v2, 2 runs (31 to 34 atoms): 95 to 124 s each on 16 vCPUs (Intel Xeon).", "ωB97X-D3(BJ) relaxations and vibrations, and single points in four functionals, in PySCF (31 atoms): 3,933 s on 16 vCPUs (AMD EPYC).", "search over shapes, conformers and spins, with the learned potential OrbMol-v2 (3 atoms): 13 s on 4 vCPUs (Intel Xeon).", "ωB97X-D3(BJ) relaxations and vibrations, and single points in four functionals, in PySCF (3 atoms): 13 s on 4 vCPUs (AMD EPYC).", "ωB97X-D3(BJ) relaxations and vibrations, and single points in four functionals, in PySCF (34 atoms): 9,018 s on 32 vCPUs (AMD EPYC).", "search for a reaction's path, with the learned potential OrbMol-v2 (34 atoms): 947 s on 16 vCPUs (Intel Xeon).", "ωB97X-D3(BJ) single points along a path, in PySCF (34 atoms): 1,195 s on 32 vCPUs (Intel Xeon).", "ωB97X-D3(BJ) relaxation of a complex, its vibrations, and single points in four functionals, in PySCF (34 atoms): 9,179 s on 32 vCPUs (Intel Xeon)."]}